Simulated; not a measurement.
{"material": "Fd-3m LaMg₂(111) on Pnma Sr₂Si(100)", "family": "metals on semiconductors and insulators", "design": {"substrate": "Sr2Si", "film": "LaMg2", "fit": 1}, "method": "One abrupt interface between two stoichiometric slabs in vacuum, at 0 K, with the film strained to the substrate. Indices are on the axes of each space group's standard setting. Each crystal was relaxed beforehand in r²SCAN+rVV10 in VASP. The learned potential PET-MAD ranked its faces and endings, and with D3 chose the arrangement, and but for magnetic metals and some other magnets set the film's thinning and inner displacements and each slab's far face, which DFT holds as they are. r²SCAN+rVV10 in our DFT code (PAW, 480 eV, dipole correction) relaxed up to 6 Å on each side of the interface, and the same atoms of each slab alone, for up to three pairs of endings. The values are those of the pair with the highest work of separation less the cost of its two cuts, which is the potential's less what the bare slabs gain in DFT. Band edges are those of the unstrained bulk crystals in HSE06, plus any spin–orbit shift from r²SCAN in VASP, lined up by the atoms' potentials in each slab's middle, and followed to the interface along any field there.", "check_against_measurements": {"summary": "The barriers were compared with published measurements on 249 pairs, whatever face was measured and with a pair's two barriers related by its measured gap, and were 0.45 eV off for electrons and 0.53 for holes (root mean square), with the largest misses on wide gaps. Their differences between two substrates under one metal beat predicting none, though for electrons only narrowly without the gaps of over 5 eV, but those between two metals on one substrate didn't: they were 0.44 eV off against 0.38, though 70% of those measured at 0.2 eV or more had the right sign. The works were compared with those of 62 pairs, mostly from liquid drops on ceramics or glass and then raised by 28% (the median by which the solid metals' calculated surface energies exceed their liquids' measured surface tensions), and were 0.76 J/m² too high on average, most of all on nitrides, SiC and diamond, and their differences were worse than predicting none (1.04 against 0.54 J/m²). The dipole is unchecked. Where two metals' barriers were calculated to differ by 0.65 eV or more, the measured difference was typically a third of that, so a ranking of metals is the calculation's, and may not hold in real contacts. The 25 electron barriers that were calculated at 0.6 eV or less, with 1.5 eV or more for holes, were 0.5 eV too low on average. About a fifth of the library was added after this comparison: most of its magnets, ordered alloys and semimetals, every crystal of over 24 atoms, and those with Pr, Nd or a noble gas. Eleven electron barriers with those metals, seven of them Cr's, were then 0.77 eV off, or 0.43 without Cr on BN, which was 2.2 eV too low. Three more were stopped unfinished.", "properties": {"electron barrier": {"bar": "missed, with an error in a change of substrate of 0.63 eV, against a bar of 0.40 and 1.31 for predicting no change", "least_change_taken_as_resolved": "0.65 eV"}, "hole barrier": {"bar": "missed, with an error in a change of substrate of 0.80 eV, against a bar of 0.40 and 1.71 for predicting no change", "least_change_taken_as_resolved": "0.8 eV"}}, "failed": {"a barrier's change between two metals on one substrate": "an error of 0.44 eV, against a bar of 0.40 and 0.38 for predicting no change", "work of separation": "an error in a change of 1.04 J/m², against a bar of 0.45 and 0.54 for predicting no change"}}, "known_limit": "Against measurements of liquid metals on crystals with a gap, this method's works of separation did worse than predicting no change. They are those of ideal, clean faces, and can be many times the measured ones, above all on diamond, SiC and nitrides.", "warnings": ["Nothing tests how far the two crystals would react in time, or whether this interface could be grown. Other faces, endings or oxygen contents can give very different values."], "caution": "Some of these results are doubtful; see the notes after them.", "substrate": {"formula": "Sr2Si", "space_group": "Pnma", "lattice_lengths_A": [8.091, 5.12, 9.56], "face": "(100)", "cells_in_the_ending": 1, "outer_planes_before_relaxing": "Sr, Sr at 1.1 Å, Si₂ at 1.9 Å, Sr at 2.7 Å", "on_the_relaxed_bare_face": "each element's outermost atom lies at a depth of 0.0 Å for Sr and 1.2 Å for Si", "hse06_gap_eV": 0.79, "r2scan_rvv10_gap_without_spin_orbit_coupling_eV": 0.59, "spin_orbit_coupling_included": true, "bare_ionisation_energy_eV": 2.44, "bare_electron_affinity_eV": 1.65}, "film": {"formula": "LaMg2", "space_group": "Fd-3m", "lattice_lengths_A": [8.759, 8.759, 8.759], "face": "(111)", "cells_in_the_ending": 1, "outer_planes_before_relaxing": "La, Mg at 0.6 Å, La at 1.3 Å", "on_the_relaxed_bare_face": "each element's outermost atom lies at a depth of 0.0 Å for La and 0.4 Å for Mg", "note": "The lattice lengths are the unstrained crystal's, and the bare levels the strained film's.", "bare_work_function_eV": 3.13}, "fit": "3 cells of LaMg₂(111) on 2 of Sr₂Si(100), with [11-2] along [010], in 97.9 Å² and 126 atoms; the film is strained by +2.9% and −4.5% in the plane and +0.8% along its normal", "values": {"electron_barrier_eV": 0.03, "hole_barrier_eV": 0.76, "work_of_separation_J_per_m2": 0.93, "shortest_distance_across_A": 3.09, "interface_dipole_eV": 1.45}, "standard_errors": {"work_of_separation_J_per_m2": 0.01, "electron_barrier_eV": 0.2, "hole_barrier_eV": 0.2, "interface_dipole_eV": 0.41, "shortest_distance_across_A": 0.09}, "definitions": {"electron_barrier_eV": "The substrate's conduction edge less the Fermi level.", "hole_barrier_eV": "The Fermi level less the substrate's valence edge.", "work_of_separation_J_per_m2": "The energy to part the interface into two relaxed slabs, with the film still strained.", "shortest_distance_across_A": "The shortest distance between an atom of the substrate and one of the film.", "interface_dipole_eV": "How far joining raises the film's levels against the substrate's, from where a common vacuum level puts them.", "standard_errors": "Rough allowances for tied endings, a field in a slab, charge in r²SCAN's bands or a semimetal's gap on the k-mesh. They aren't statistical, and leave out the method's own error."}, "search": ["the learned potential PET-MAD, with D3's dispersion, relaxed 32 placings of 2 pairs of endings, and has a work of separation of 0.98 J/m² for this one", "Sr₂Si ends, before relaxing and in one cell of its face, in Sr, Sr at 1.1 Å, Si₂ at 1.9 Å, Sr at 2.7 Å", "LaMg₂ ends, before relaxing and in one cell of its face, in La, Mg at 0.6 Å, La at 1.3 Å"], "other_endings": ["in the same DFT with LaMg₂ ending in Mg₃, La at 1.9 Å, Mg at 2.5 Å, which ranks 0.02 J/m² behind: electron barrier 0.04 eV, hole barrier 0.75 eV, dipole +2.17 eV and work of separation 0.91 J/m², with a bare work function of 3.86 eV for LaMg₂ and Mg–Si nearest across (its joined cell's furthest atom, of Mg, moved 1.47 Å; less sure, for charge in r²SCAN's own bands and a rearranged joined cell)", "another pair of endings ties with the first, in this ranking or in the potential's alone, so its values could have come first"], "bonding": "shortest distance across 3.09 Å (Mg–Sr, the film's atom first); contacts within 1.17 times their covalent radii and 0.7 Å of both atoms' shortest: Mg–Sr 4.1 per nm² at 3.09–3.88 Å, La–Si 4.1 per nm² at 3.27–3.42 Å, La–Sr 6.1 per nm² at 3.34–3.84 Å", "structure": {"cell_A": [[-10.241, 0.0, 0.0], [-5.12, -9.56, 0.0], [0.0, 0.0, 51.2]], "symbols": "Sr Sr Si Si Sr Sr Sr Sr Si Si Sr Sr Sr Sr Si Si Sr Sr Sr Sr Si Si Sr Sr Sr Sr Si Si Sr Sr Sr Sr Si Si Sr Sr Sr Sr Si Si Sr Sr Sr Sr Si Si Sr Sr Sr Sr Si Si Sr Sr Sr Sr Si Si Sr Sr Sr Sr Si Si Sr Sr Sr Sr Si Si Sr Sr Mg Mg Mg La Mg La Mg Mg Mg La Mg La Mg Mg Mg La Mg La Mg Mg Mg La Mg La Mg Mg Mg La Mg La Mg Mg Mg La Mg La Mg Mg Mg La Mg La Mg Mg Mg La Mg La Mg Mg Mg La Mg La", "substrate_atoms": 72, "positions_from_the_learned_potential_A": [[-8.96, -1.88, 6.63], [-8.96, -5.81, 7.12], [-6.4, -3.73, 7.89], [-8.96, -8.61, 8.32], [-6.4, -0.6, 8.97], [-6.39, -6.46, 9.96], [-8.95, -3.12, 10.3], [-8.96, -8.83, 11.47], [-6.4, -0.98, 12.18], [-8.96, -5.76, 12.23], [-6.4, -4.04, 13.0], [-6.4, -7.88, 14.07], [-8.96, -1.68, 14.38], [-8.96, -5.52, 15.46], [-6.4, -3.8, 16.22], [-8.96, -8.58, 16.28], [-6.4, -0.74, 17.04], [-6.4, -6.46, 18.12], [-8.96, -3.1, 18.43], [-8.96, -8.82, 19.5], [-6.4, -0.98, 20.27], [-8.96, -5.76, 20.33], [-6.4, -4.04, 21.09], [-6.4, -7.88, 22.16], [-8.96, -1.68, 22.47], [-8.96, -5.52, 23.55], [-6.4, -3.8, 24.31], [-8.96, -8.58, 24.37], [-6.36, -0.7, 25.16], [-6.56, -6.47, 26.07], [-8.87, -3.08, 26.44], [-8.99, -9.14, 28.04], [-6.69, -0.86, 28.53], [-8.93, -5.94, 28.38], [-6.62, -3.84, 29.26], [-6.13, -7.35, 29.51], [-3.84, -1.88, 6.63], [-3.84, -5.81, 7.12], [-11.52, -3.73, 7.89], [-14.08, -8.61, 8.32], [-1.28, -0.6, 8.97], [-11.52, -6.46, 9.96], [-3.83, -3.12, 10.3], [-14.08, -8.83, 11.47], [-1.28, -0.98, 12.18], [-3.84, -5.76, 12.23], [-11.52, -4.04, 13.0], [-11.52, -7.88, 14.07], [-3.84, -1.68, 14.38], [-3.84, -5.52, 15.46], [-11.52, -3.8, 16.22], [-14.08, -8.58, 16.28], [-1.28, -0.74, 17.04], [-11.52, -6.46, 18.12], [-3.84, -3.1, 18.43], [-14.08, -8.82, 19.5], [-1.28, -0.98, 20.27], [-3.84, -5.76, 20.33], [-11.52, -4.04, 21.09], [-11.52, -7.88, 22.16], [-3.84, -1.68, 22.47], [-3.84, -5.52, 23.55], [-11.52, -3.8, 24.31], [-14.08, -8.58, 24.37], [-1.32, -0.73, 25.23], [-11.36, -6.51, 26.12], [-3.91, -3.21, 26.46], [-14.1, -8.76, 27.4], [-1.06, -0.85, 28.68], [-3.82, -5.63, 28.35], [-11.32, -3.9, 28.95], [-11.86, -7.44, 29.83], [-6.08, -5.72, 44.57], [-8.65, -4.14, 44.55], [-6.08, -8.94, 44.57], [-8.6, -7.33, 42.74], [-6.96, -4.14, 42.09], [-5.34, -7.33, 41.55], [-7.84, -2.55, 39.6], [-5.28, -4.14, 39.6], [-7.84, -5.74, 39.6], [-5.2, -7.33, 37.66], [-8.69, -7.33, 37.05], [-7.06, -4.07, 36.41], [-14.79, -9.06, 34.66], [-7.03, -7.36, 34.62], [-4.47, -5.72, 34.72], [-7.01, -4.26, 33.01], [-5.15, -7.43, 32.39], [-8.68, -6.76, 31.55], [-11.2, -2.53, 44.57], [-3.52, -0.96, 44.55], [-11.2, -5.76, 44.57], [-3.48, -4.14, 42.74], [-1.84, -0.96, 42.09], [-10.47, -4.14, 41.55], [-7.84, -8.92, 39.6], [-10.4, -0.95, 39.6], [-2.72, -2.55, 39.6], [-10.32, -4.14, 37.66], [-3.57, -4.14, 37.05], [-2.02, -0.96, 36.48], [-9.57, -5.67, 34.69], [-12.17, -4.07, 34.62], [-9.65, -2.47, 34.51], [-1.9, -0.93, 32.08], [-10.53, -4.11, 32.15], [-3.72, -4.51, 31.46], [-11.2, -8.91, 44.57], [-13.77, -7.33, 44.55], [-6.08, -2.57, 44.57], [-8.6, -0.96, 42.74], [-12.08, -7.33, 42.09], [-5.34, -0.95, 41.55], [-12.96, -5.73, 39.6], [-10.4, -7.33, 39.6], [-12.96, -8.92, 39.6], [-5.2, -0.95, 37.66], [-8.69, -0.96, 37.05], [-12.17, -7.39, 36.41], [-4.42, -2.49, 34.39], [-7.02, -0.98, 34.38], [-9.51, -8.99, 34.41], [-12.13, -7.25, 33.3], [-5.45, -0.96, 31.44], [-9.0, -1.05, 30.88]], "relaxed_positions_A": [[-8.96, -1.88, 6.63], [-8.96, -5.81, 7.12], [-6.4, -3.73, 7.89], [-8.96, -8.61, 8.32], [-6.4, -0.6, 8.97], [-6.39, -6.46, 9.96], [-8.95, -3.12, 10.3], [-8.96, -8.83, 11.47], [-6.4, -0.98, 12.18], [-8.96, -5.76, 12.23], [-6.4, -4.04, 13.0], [-6.4, -7.88, 14.07], [-8.96, -1.68, 14.38], [-8.96, -5.52, 15.46], [-6.4, -3.8, 16.22], [-8.96, -8.58, 16.28], [-6.4, -0.74, 17.04], [-6.4, -6.46, 18.12], [-8.96, -3.1, 18.43], [-8.96, -8.82, 19.5], [-6.4, -0.98, 20.27], [-8.96, -5.76, 20.33], [-6.4, -4.04, 21.09], [-6.4, -7.88, 22.16], [-8.96, -1.68, 22.47], [-8.96, -5.52, 23.55], [-6.4, -3.8, 24.31], [-8.96, -8.58, 24.37], [-6.35, -0.73, 25.19], [-6.57, -6.51, 26.07], [-8.89, -3.07, 26.5], [-8.97, -9.19, 28.1], [-6.67, -0.9, 28.43], [-8.92, -5.94, 28.37], [-6.55, -3.84, 29.26], [-6.16, -7.42, 29.53], [-3.84, -1.88, 6.63], [-3.84, -5.81, 7.12], [-11.52, -3.73, 7.89], [-14.08, -8.61, 8.32], [-1.28, -0.6, 8.97], [-11.52, -6.46, 9.96], [-3.83, -3.12, 10.3], [-14.08, -8.83, 11.47], [-1.28, -0.98, 12.18], [-3.84, -5.76, 12.23], [-11.52, -4.04, 13.0], [-11.52, -7.88, 14.07], [-3.84, -1.68, 14.38], [-3.84, -5.52, 15.46], [-11.52, -3.8, 16.22], [-14.08, -8.58, 16.28], [-1.28, -0.74, 17.04], [-11.52, -6.46, 18.12], [-3.84, -3.1, 18.43], [-14.08, -8.82, 19.5], [-1.28, -0.98, 20.27], [-3.84, -5.76, 20.33], [-11.52, -4.04, 21.09], [-11.52, -7.88, 22.16], [-3.84, -1.68, 22.47], [-3.84, -5.52, 23.55], [-11.52, -3.8, 24.31], [-14.08, -8.58, 24.37], [-1.32, -0.75, 25.24], [-11.35, -6.51, 26.14], [-3.88, -3.21, 26.51], [-14.07, -8.75, 27.39], [-1.02, -0.89, 28.51], [-3.77, -5.66, 28.4], [-11.31, -3.9, 29.05], [-11.77, -7.52, 29.8], [-6.14, -5.73, 44.76], [-8.7, -4.15, 44.75], [-6.13, -8.96, 44.77], [-8.66, -7.34, 42.94], [-7.02, -4.16, 42.29], [-5.4, -7.34, 41.75], [-7.89, -2.56, 39.8], [-5.33, -4.15, 39.8], [-7.89, -5.75, 39.8], [-5.25, -7.34, 37.86], [-8.75, -7.34, 37.25], [-7.12, -4.06, 36.62], [-14.8, -9.05, 34.79], [-7.07, -7.34, 34.77], [-4.51, -5.69, 34.83], [-7.0, -4.22, 33.05], [-5.21, -7.45, 32.47], [-8.65, -6.67, 31.63], [-11.26, -2.55, 44.76], [-3.58, -0.97, 44.75], [-11.25, -5.77, 44.77], [-3.54, -4.16, 42.94], [-1.9, -0.97, 42.29], [-10.52, -4.15, 41.75], [-7.89, -8.93, 39.8], [-10.45, -0.97, 39.8], [-2.77, -2.56, 39.8], [-10.37, -4.15, 37.86], [-3.62, -4.15, 37.25], [-2.02, -0.95, 36.67], [-9.6, -5.68, 34.81], [-12.2, -4.08, 34.77], [-9.67, -2.48, 34.66], [-1.92, -0.92, 32.24], [-10.54, -4.08, 32.28], [-3.71, -4.54, 31.53], [-11.26, -8.92, 44.76], [-13.82, -7.34, 44.75], [-6.13, -2.58, 44.77], [-8.66, -0.97, 42.94], [-12.14, -7.34, 42.29], [-5.4, -0.97, 41.75], [-13.01, -5.75, 39.8], [-10.45, -7.34, 39.8], [-13.01, -8.93, 39.8], [-5.25, -0.97, 37.86], [-8.75, -0.97, 37.25], [-12.19, -7.39, 36.6], [-4.43, -2.48, 34.53], [-7.05, -0.97, 34.53], [-9.54, -8.95, 34.57], [-12.15, -7.26, 33.31], [-5.44, -0.96, 31.61], [-9.03, -1.1, 30.9]], "largest_force_eV_per_A": 0.058}, "notes_on_the_results": {"warnings": ["The Fermi level has reached r²SCAN's own conduction band, whose carriers hold it back, so the barriers are less sure. The edges are read just behind the relaxed atoms."]}, "run_times": ["structure search with the learned potential PET-MAD and D3 (126 atoms): 218 s on 16 vCPUs (AMD EPYC).", "r²SCAN+rVV10 potentials and edges of a bulk crystal in our DFT code (12 atoms): 6 s on 16 vCPUs (AMD EPYC).", "HSE06 band edges of a bulk crystal in our DFT code (12 atoms): 10 s on 16 vCPUs (AMD EPYC).", "r²SCAN+rVV10 relaxation of a slab in our DFT code (126 atoms): 3,198 s on 16 vCPUs (AMD EPYC).", "r²SCAN+rVV10 single point of a slab in our DFT code (126 atoms): 1,088 s on 60 vCPUs (Intel Xeon).", "r²SCAN+rVV10 relaxation of a slab in our DFT code, 4 runs (54 to 126 atoms): 65 to 306 s each on 16 vCPUs (AMD EPYC).", "r²SCAN+rVV10 single point of a slab in our DFT code, 4 runs (54 to 126 atoms): 63 to 456 s each on 16 vCPUs (AMD EPYC).", "r²SCAN+rVV10 single point of a slab in our DFT code, with no result as it stopped with an error, 2 runs: 379 to 483 s each on 16 vCPUs (AMD EPYC)."]}